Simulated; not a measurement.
{"formula": "Ba6Mn5OS15", "space_group": "C222_1", "property": "Bader charges", "method": {"name": "r²SCAN, with Bader's analysis of the density", "program": "our DFT code", "known_error": "In our tests on over 100 crystals, our DFT code's and VASP's mean charges of an element differed by 0.01 e in the median, and by about 0.3 e at most, in perchlorates, where our DFT code's match a calculation with all the electrons."}, "notes": ["Sites are numbered by element in the order of the structure's list, and are given only where an element's atoms differ by 0.05 e or more.", "A Bader charge is not an oxidation state: in a salt it's usually smaller, and in an alloy it also counts how the atoms share the space.", "Our own script averages the atoms' charges, and gives any maximum of the density on a bond between two like atoms of a non-metal or metalloid to those atoms.", "The remaining notes are on the crystal's structure and ground state.", "r²SCAN can choose the wrong magnetic order, or give one to a crystal that really has none."], "caution": "The crystal's structure or ground state is in some doubt; see the notes after the results.", "structure": {"cell": {"a": 6.611, "b": 15.555, "c": 23.623}, "sites": [["Ba", "8c", 0.2012, 0.1426, 0.0229], ["Ba", "8c", 0.2077, 0.0969, 0.8215], ["Ba", "8c", 0.2136, 0.387, 0.827], ["Mn", "4a", 0.6999, 0, 0], ["Mn", "8c", 0.1916, 0.2496, 0.1933], ["Mn", "8c", 0.203, 0.3748, 0.0926], ["O", "4b", 0, 0.2518, 0.25], ["S", "4b", 0, 0.7573, 0.25], ["S", "8c", 0.039, 0.4818, 0.4291], ["S", "8c", 0.0331, 0.265, 0.3842], ["S", "8c", 0.0587, 0.0185, 0.5717], ["S", "8c", 0.0751, 0.2345, 0.6143], ["S", "8c", 0.1997, 0.4091, 0.1898], ["S", "8c", 0.212, 0.1024, 0.1901], ["S", "8c", 0.2011, 0.3481, 0.9949]], "relaxed_in": "r²SCAN", "starting_structure": "a guess, made by putting other elements into another crystal's structure, and relaxing or resizing it with learned potentials"}, "values": {"mean_charges_e": {"Ba": 1.52, "Mn": 1.39, "O": -1.13, "S": -1.0}, "charges_of_unlike_sites_e": {"Mn1": 1.34, "Mn2": 1.46, "Mn3": 1.34, "S1": -1.09, "S2": -0.98, "S3": -0.94, "S4": -0.98, "S5": -0.92, "S6": -1.06, "S7": -1.11, "S8": -0.96}, "mean_basin_volumes_Å3": {"Ba": 25.8, "Mn": 8.9, "O": 14.1, "S": 26.3}}, "ground_state": {"method": "r²SCAN", "program": "our DFT code", "energy_above_hull_meV_per_atom": 50, "magnetic_order": "antiferromagnetic"}, "notes_on_the_results": {"notes": ["The remaining notes are on the crystal's structure and ground state.", "In its magnetic order, a distortion shifts atoms by up to 0.01 Å, which is averaged out in the structure that is given.", "Without a U, the gap in r²SCAN of a compound with moments on an open d shell can be several times too narrow."]}, "run_times": {"this_property": ["Our DFT code, r²SCAN single point with Bader charges (108 atoms, 24 k-points, spin-polarised): 90 min on 16 vCPUs (Intel Xeon)."]}}